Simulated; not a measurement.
{"formula": "LiAuI6", "space_group": "P-1", "property": "effective masses", "method": {"name": "r²SCAN+rVV10 without spin–orbit coupling or phonons, as the bare bands' conductivity masses, averaged over each edge's carriers at 300 K", "program": "The DFT code and BoltzTraP2 26.3.1", "known_error": "We have no test on the edges of a gap that may lie between d levels, whose masses depend strongly on the functional."}, "notes": ["A carrier's mass is the harmonic mean over directions.", "The distance to the next band is the least at one k-point, among the states within 0.1 eV of the edge.", "Spin–orbit coupling on its heavy atoms can change the masses markedly.", "Coordinates of k are in the reciprocal axes of the conventional cell.", "The remaining notes are on the crystal's structure and ground state.", "With spin–orbit coupling a gap in r²SCAN+rVV10 is usually too narrow, so it needn't be nearer the real one than the gap without."], "caution": "The crystal's structure or ground state is in some doubt; see the notes after the results.", "values": {"electron_mass_mₑ": 1.2, "electron_masses_by_direction_mₑ": {"at 12° from [111]": 0.72, "at 23° from [11−1]": 1.3, "at 27° from [1−10]": 3.5}, "electron_mass_within_layers_mₑ": 1.7, "electron_density_of_states_mass_mₑ": 1.8, "effective_density_of_conduction_states_at_300_K_per_cm3": 6e+19, "conduction_bottom_at": "zone-boundary point k = (0, 0.5, 0)", "distance_to_the_next_conduction_band_eV": 0.9, "hole_mass_mₑ": 1.3, "hole_masses_by_direction_mₑ": {"at 11° from [01−1]": 0.6, "at 24° from the normal to the ac plane": 2.4, "at 6° from a": 4.6}, "hole_mass_within_layers_mₑ": 2.2, "hole_density_of_states_mass_mₑ": 3.4, "effective_density_of_valence_states_at_300_K_per_cm3": 1.6e+20, "valence_top_at": "near k = (−0.15, 0.45, 0.02)", "distance_to_the_next_valence_band_eV": 0.02}, "structure": {"cell": {"a": 4.409, "b": 7.23, "c": 10.465, "alpha": 92.8, "beta": 96.11, "gamma": 95.4}, "sites": [["Li", "1a", 0, 0, 0], ["Au", "1e", 0.5, 0.5, 0], ["I", "2i", 0.0679, 0.31, 0.8332], ["I", "2i", 0.3986, 0.1123, 0.5935], ["I", "2i", 0.4875, 0.7869, 0.8486]], "relaxed_in": "r²SCAN+rVV10", "starting_structure": "a guess, made by putting other elements into another crystal's structure, and relaxing or resizing it with learned potentials"}, "ground_state": {"method": "r²SCAN+rVV10", "program": "dft", "energy_above_hull_meV_per_atom": 30, "magnetic_order": "none"}, "notes_on_the_results": {"notes": ["The remaining notes are on the crystal's structure and ground state.", "In our tests on compounds of Rh, Ir, Pd, Pt or Au with oxygen or a halogen, so narrow a gap in r²SCAN+rVV10 was typically 45 to 65% narrower than HSE06's, which may itself be too wide."]}, "run_times": {"this_property": ["r²SCAN+rVV10 single point with band energies, 5 runs (8 atoms, 30 k-points): from 6 s (bands at 84 k-points) to 18 s (bands at 320 k-points) on 16 vCPUs (Intel Xeon), summing to 62 s.", "r²SCAN+rVV10 single point with band energies (8 atoms, 30 k-points, bands at 2 k-points): 9 s on 4 vCPUs (Intel Xeon).", "BoltzTraP2, band interpolation and Boltzmann transport (8 atoms, 5 bands, 609 irreducible k-points): 5 s on 4 vCPUs (AMD EPYC).", "Together these used 17 vCPU-minutes."]}}